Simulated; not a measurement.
{"formula": "Sr6Y2Ga4O15", "space_group": "C2", "property": "orbital make-up of the electronic states", "method": {"name": "r²SCAN, with Löwdin's projections of the states", "program": "our DFT code", "known_error": "In our tests on 61 crystals, our DFT code and VASP agreed within 0.05 eV on a centre and 1 point on a share nine times in ten, but another choice of orbitals often changes a share by 10 to 60% of itself, and typically moves a centre by 0.1 eV, or by 0.3 for an early metal's d and 0.7 for a metal's p."}, "notes": ["Our DFT code projects the states on free atoms' orbitals, made orthogonal by Löwdin's method, and our own script averages over energy, so counts and shares are approximate.", "A shell's centre is the mean energy of the middle 80% of its filled states, over all its element's atoms, and its marks are the means around their 10% and 90% points. Its count includes its share of the bonds, so a formally empty shell has one too.", "What a shell has below the lowest energy that is counted, as in the 2s bands of N, O and F, is left out, so its count can be short.", "Energies are from the valence-band top, and states are counted down to −12 eV, or −17 for Ga 4s. A shell may have gaps between its marks, so its centre is a mean and needn't be a level. Weight in a distant band can pull a mark far out, and the centre too.", "The shares of the highest filled and the lowest empty state are means over any states that are degenerate with them. Those within 0.3 eV can differ, since a flatter band nearby can outweigh that state.", "The empty d shell of Sr is projected on for the shares, and not for the counts.", "The d shells of Sr and Y are wide enough to take in part of the neighbours' states, so their weight in the filled states can be too high.", "The remaining notes are on the crystal's structure and ground state.", "The gap in r²SCAN is typically 20 to 30% too narrow, by our tests."], "caution": "Some of these results are doubtful; see the notes after them.", "values": {"filled_shells": {"Y 4d": {"electrons_per_atom": 1.3, "centre_eV": -2.03, "lower_mark_eV": -3.6, "upper_mark_eV": -0.9}, "Ga 4s": {"electrons_per_atom": 0.5, "centre_eV": -4.84, "lower_mark_eV": -10.5, "upper_mark_eV": -3.7}, "Ga 4p": {"electrons_per_atom": 0.8, "centre_eV": -2.58, "lower_mark_eV": -3.4, "upper_mark_eV": -1.5}, "O 2p": {"electrons_per_atom": 5.1, "centre_eV": -1.34, "lower_mark_eV": -3.3, "upper_mark_eV": -0.3}}, "shares_within_0.3_eV_of_the_valence_band_top_percent": {"O 2p": 94, "Sr 4d": 2, "the rest": 3}, "shares_within_0.3_eV_of_the_conduction_band_bottom_percent": {"O 2p": 10, "Ga 4s": 8, "Sr 4d": 5, "Ga 4p": 4, "Y 4d": 1, "the rest": 72}, "shares_of_the_highest_filled_state_percent": {"O 2p": 95, "Sr 4d": 2, "the rest": 3}, "shares_of_the_lowest_empty_state_percent": {"Ga 4s": 7, "O 2p": 7, "Sr 4d": 4, "Ga 4p": 3, "Y 4d": 1, "the rest": 77}}, "structure": {"cell": {"a": 17.705, "b": 5.808, "c": 7.825, "beta": 90.61}, "sites": [["Sr", "2a", 0, 0, 0], ["Sr", "2b", 0, 0.9406, 0.5], ["Sr", "4c", 0.1581, 0.5839, 0.97], ["Sr", "4c", 0.1764, 0.562, 0.503], ["Y", "4c", 0.1569, 0.0553, 0.2458], ["Ga", "4c", 0.0124, 0.51, 0.2348], ["Ga", "4c", 0.1898, 0.0695, 0.7585], ["O", "2a", 0, 0.5402, 0], ["O", "4c", 0.0404, 0.2116, 0.2696], ["O", "4c", 0.0738, 0.6372, 0.6862], ["O", "4c", 0.0919, 0.718, 0.2659], ["O", "4c", 0.1356, 0.0378, 0.9558], ["O", "4c", 0.1631, 0.0563, 0.5302], ["O", "4c", 0.2331, 0.3515, 0.2222], ["O", "4c", 0.2378, 0.3517, 0.7705]], "relaxed_in": "r²SCAN", "starting_structure": "a guess, made by putting other elements into another crystal's structure, and relaxing or resizing it with learned potentials"}, "ground_state": {"method": "r²SCAN", "program": "our DFT code", "energy_above_hull_meV_per_atom": 0, "magnetic_order": "none"}, "notes_on_the_results": {"notes": ["The rest of the states lies in shells that aren't named, such as most elements' outer s, or in no orbital, as between the atoms. At the conduction-band bottom it is so large that the named shells are a poor description. Most metals' empty p shells aren't projected on, so their neighbours' counts and shares take in part of that weight."]}, "run_times": {"this_property": ["Our DFT code, r²SCAN single point with density of states, 2 runs (27 atoms, 100 k-points, 700-point k-mesh for the density of states): 3.4 to 3.5 min each on 16 vCPUs (AMD EPYC).", "Of these, the runs added for the analysis of the shells (methods run: r²SCAN) used 54 vCPU-minutes.", "Of these, the runs added for the analysis of the band edges (methods run: r²SCAN) used 56 vCPU-minutes.", "A calculation may also rest on runs that weren't added for it."]}}